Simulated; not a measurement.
{"material": "P2₁/c GeS₂(001) on P4₂/mnm GeO₂(110)", "family": "junctions of semiconductors and insulators", "design": {"substrate": "GeO2", "film": "GeS2", "fit": 1}, "method": "One abrupt interface between two stoichiometric slabs in vacuum, at 0 K, with the film strained to the substrate. Indices are on the axes of each space group's standard setting. Each crystal was relaxed beforehand in r²SCAN+rVV10 in VASP. The learned potential PET-MAD ranked its faces and endings, and with D3 chose the arrangement, and but for magnetic metals and some other magnets set the film's thinning and inner displacements and each slab's far face, which DFT holds as they are. r²SCAN+rVV10 in our DFT code (PAW, 480 eV, dipole correction) relaxed up to 6 Å on each side of the interface, and the same atoms of each slab alone, for up to three pairs of endings. The values are those of the pair with the highest work of separation less the cost of its two cuts, which is the potential's less what the bare slabs gain in DFT. Band edges are those of the unstrained bulk crystals in HSE06, plus any spin–orbit shift from r²SCAN in VASP, lined up by the atoms' potentials in each slab's middle, and followed to the interface along any field there.", "check_against_measurements": {"summary": "The valence offsets were compared with published measurements on 103 pairs, whatever face was measured, and the conduction offsets on 40, many of them derived from measured gaps. They were 0.91 and 0.93 eV off (root mean square). Half of the valence offsets were within 0.38 eV, but 19 missed by over 1 eV, and the worst by 3.9 eV. Sorted afterwards, those with a face that is said to be made neutral by a partly filled plane, or with a warning of a field, did no better than predicting no change, and those with a gap of over 6 eV were about 1.2 eV off. The work and the dipole are unchecked. About a fifth of the library was added after this comparison: most of its magnets, ordered alloys and semimetals, every crystal of over 24 atoms, and those with Pr, Nd or a noble gas.", "properties": {"valence offset": {"bar": "missed, with a mean error in a change of 0.92 eV, against a bar of 0.35 and 1.76 for predicting no change", "least_change_taken_as_resolved": "0.95 eV"}, "conduction offset": {"bar": "missed, with a mean error in a change of 0.70 eV, against a bar of 0.35 and 1.42 for predicting no change", "least_change_taken_as_resolved": "0.95 eV"}}}, "warnings": ["Only those faces of GeS₂ that have small cells were tried, so it may have one of lower energy.", "Nothing tests how far the two crystals would react in time, or whether this interface could be grown. Other faces, endings or oxygen contents can give very different values."], "substrate": {"formula": "GeO2", "space_group": "P4_2/mnm", "lattice_lengths_A": [4.4, 4.4, 2.875], "face": "(110)", "cells_in_the_ending": 1, "outer_planes_before_relaxing": "O, Ge₂O₂ at 1.2 Å, O at 2.4 Å", "on_the_relaxed_bare_face": "each element's outermost atom lies at a depth of 0.0 Å for O and 1.1 Å for Ge", "hse06_gap_eV": 3.75, "r2scan_rvv10_gap_without_spin_orbit_coupling_eV": 2.51, "spin_orbit_coupling_included": true, "bare_ionisation_energy_eV": 9.33, "bare_electron_affinity_eV": 5.58}, "film": {"formula": "GeS2", "space_group": "P2_1/c", "lattice_lengths_A": [6.717, 16.117, 11.461], "face": "(001)", "cells_in_the_ending": 1, "outer_planes_before_relaxing": "S₅, S at 0.5 Å, Ge₄S₂ at 1.3 Å, Ge₄S₂ at 2.2 Å", "on_the_relaxed_bare_face": "each element's outermost atom lies at a depth of 0.0 Å for S and 1.2 Å for Ge", "note": "The lattice lengths are the unstrained crystal's, and the bare levels the strained film's.", "hse06_gap_eV": 3.46, "r2scan_rvv10_gap_without_spin_orbit_coupling_eV": 2.72, "spin_orbit_coupling_included": true, "bare_ionisation_energy_eV": 7.11, "bare_electron_affinity_eV": 3.65}, "fit": "1 cell of GeS₂(001) on 6 of GeO₂(110), with [100] along [1-11], in 107.3 Å² and 312 atoms; the film is strained by +2.3% and −3.1% in the plane and +0.3% along its normal", "values": {"valence_offset_eV": 2.02, "conduction_offset_eV": 1.73, "work_of_separation_J_per_m2": 0.26, "shortest_distance_across_A": 2.88, "interface_dipole_eV": -0.2, "alignment": "staggered (type II), with the lower conduction edge in GeO₂ and the higher valence edge in GeS₂"}, "standard_errors": {}, "definitions": {"valence_offset_eV": "The film's valence edge less the substrate's.", "conduction_offset_eV": "The film's conduction edge less the substrate's.", "work_of_separation_J_per_m2": "The energy to part the interface into two relaxed slabs, with the film still strained.", "shortest_distance_across_A": "The shortest distance between an atom of the substrate and one of the film.", "interface_dipole_eV": "How far joining raises the film's levels against the substrate's, from where a common vacuum level puts them."}, "search": ["the learned potential PET-MAD, with D3's dispersion, relaxed 32 placings, and has a work of separation of 0.22 J/m² for this one", "GeO₂ ends, before relaxing and in one cell of its face, in O, Ge₂O₂ at 1.2 Å, O at 2.4 Å", "GeS₂ ends, before relaxing and in one cell of its face, in S₅, S at 0.5 Å, Ge₄S₂ at 1.3 Å, Ge₄S₂ at 2.2 Å"], "other_endings": [], "bonding": "shortest distance across 2.88 Å (S–O, the film's atom first); contacts within 1.17 times their covalent radii and 0.7 Å of both atoms' shortest: none", "structure": {"cell_A": [[2.875, 6.222, 0.0], [-14.376, 6.222, 0.0], [0.0, 0.0, 56.0]], "symbols": "O Ge Ge O O O O Ge Ge O O O O Ge Ge O O O O Ge Ge O O O O Ge Ge O O O O Ge Ge O O O O Ge Ge O O O O Ge Ge O O O O Ge Ge O O O O Ge Ge O O O O Ge Ge O O O O Ge Ge O O O O Ge Ge O O O O Ge Ge O O O O Ge Ge O O O O Ge Ge O O O O Ge Ge O O O O Ge Ge O O O O Ge Ge O O O O Ge Ge O O O O Ge Ge O O O O Ge Ge O O O O Ge Ge O O O O Ge Ge O O O O Ge Ge O O O O Ge Ge O O O O Ge Ge O O O O Ge Ge O O O O Ge Ge O O O O Ge Ge O O O O Ge Ge O O O O Ge Ge O O O O Ge Ge O O O O Ge Ge O O O O Ge Ge O O O O Ge Ge O O O S S S S S S S Ge S Ge Ge Ge Ge Ge Ge S Ge S S S S S S S S S S S S S S Ge S Ge Ge Ge Ge Ge Ge S Ge S S S S S S S S S S S S S S Ge S Ge Ge Ge Ge Ge Ge S Ge S S S S S S S S S S S S S S Ge S Ge Ge Ge Ge Ge Ge S Ge S S S S S S S", "substrate_atoms": 216, "positions_from_the_learned_potential_A": [[-11.5, 6.22, 7.5], [-11.5, 9.33, 8.88], [-10.07, 6.22, 8.57], [-10.06, 8.18, 8.6], [-10.07, 10.48, 8.59], [-11.5, 6.22, 9.94], [-11.5, 9.33, 10.68], [-11.5, 6.22, 11.81], [-10.06, 9.33, 11.92], [-10.06, 11.22, 11.87], [-10.06, 7.44, 11.86], [-11.5, 9.33, 13.07], [-11.5, 6.22, 13.77], [-11.5, 9.33, 14.98], [-10.06, 6.22, 14.98], [-10.06, 8.12, 14.98], [-10.06, 10.54, 14.98], [-11.5, 6.22, 16.19], [-11.5, 9.33, 16.88], [-11.5, 6.22, 18.09], [-10.06, 9.33, 18.09], [-10.06, 11.23, 18.09], [-10.06, 7.43, 18.09], [-11.5, 9.33, 19.3], [-11.5, 6.22, 19.99], [-11.5, 9.33, 21.24], [-10.06, 6.22, 21.14], [-10.06, 8.11, 21.2], [-10.07, 10.56, 21.2], [-11.5, 6.22, 22.39], [-11.5, 9.33, 23.13], [-11.5, 6.22, 24.18], [-10.06, 9.34, 24.48], [-10.06, 11.29, 24.46], [-10.07, 7.39, 24.46], [-11.5, 9.34, 25.57], [-8.63, 6.22, 7.5], [-8.63, 9.33, 8.88], [-7.19, 6.22, 8.57], [-7.19, 8.18, 8.6], [-7.19, 10.48, 8.59], [-8.63, 6.22, 9.94], [-8.63, 9.33, 10.68], [-8.63, 6.22, 11.81], [-7.19, 9.33, 11.92], [-10.06, 5.0, 11.87], [-7.19, 7.44, 11.86], [-8.63, 9.33, 13.07], [-8.63, 6.22, 13.77], [-8.63, 9.33, 14.98], [-7.19, 6.22, 14.98], [-7.19, 8.12, 14.98], [-7.19, 10.54, 14.98], [-8.63, 6.22, 16.19], [-8.63, 9.33, 16.88], [-8.63, 6.22, 18.09], [-7.19, 9.33, 18.09], [-10.06, 5.01, 18.09], [-7.19, 7.43, 18.09], [-8.63, 9.33, 19.3], [-8.63, 6.22, 19.99], [-8.63, 9.34, 21.25], [-7.19, 6.22, 21.14], [-7.19, 8.11, 21.2], [-7.19, 10.56, 21.2], [-8.63, 6.23, 22.38], [-8.62, 9.34, 23.13], [-8.62, 6.23, 24.18], [-7.19, 9.33, 24.5], [-10.06, 5.08, 24.48], [-7.19, 7.38, 24.48], [-8.63, 9.33, 25.57], [-5.75, 6.22, 7.5], [-5.75, 9.33, 8.88], [-4.32, 6.22, 8.57], [-4.31, 8.18, 8.6], [-7.19, 4.26, 8.59], [-5.75, 6.22, 9.94], [-5.75, 9.33, 10.68], [-5.75, 6.22, 11.81], [-4.31, 9.33, 11.92], [-7.19, 5.0, 11.87], [-4.31, 7.44, 11.86], [-5.75, 9.33, 13.07], [-5.75, 6.22, 13.77], [-5.75, 9.33, 14.98], [-4.31, 6.22, 14.98], [-4.31, 8.12, 14.98], [-7.19, 4.32, 14.98], [-5.75, 6.22, 16.19], [-5.75, 9.33, 16.88], [-5.75, 6.22, 18.09], [-4.31, 9.33, 18.09], [-7.19, 5.01, 18.09], [-4.31, 7.43, 18.09], [-5.75, 9.33, 19.3], [-5.75, 6.22, 19.99], [-5.75, 9.33, 21.24], [-4.31, 6.22, 21.14], [-4.32, 8.11, 21.2], [-7.19, 4.34, 21.2], [-5.75, 6.23, 22.39], [-5.75, 9.33, 23.13], [-5.75, 6.22, 24.18], [-7.2, 3.12, 24.47], [-7.19, 5.07, 24.46], [-4.31, 7.38, 24.48], [-5.74, 9.34, 25.57], [-2.88, 6.22, 7.5], [-5.75, 3.11, 8.88], [-1.44, 6.22, 8.57], [-4.31, 1.96, 8.6], [-4.31, 4.26, 8.59], [-2.87, 6.22, 9.94], [-5.75, 3.11, 10.68], [-2.88, 6.22, 11.81], [-4.31, 3.11, 11.92], [-4.31, 5.0, 11.87], [-1.44, 7.44, 11.86], [-5.75, 3.11, 13.07], [-2.88, 6.22, 13.77], [-5.75, 3.11, 14.98], [-1.44, 6.22, 14.98], [-4.31, 1.9, 14.98], [-4.31, 4.32, 14.98], [-2.88, 6.22, 16.19], [-5.75, 3.11, 16.88], [-2.88, 6.22, 18.09], [-4.31, 3.11, 18.09], [-4.31, 5.01, 18.09], [-1.44, 7.43, 18.09], [-5.75, 3.11, 19.3], [-2.88, 6.22, 19.99], [-5.75, 3.11, 21.23], [-1.44, 6.22, 21.14], [-4.31, 1.89, 21.19], [-4.31, 4.33, 21.19], [-2.87, 6.22, 22.38], [-5.75, 3.11, 23.1], [-2.87, 6.22, 24.18], [-4.31, 3.11, 24.45], [-4.31, 5.07, 24.45], [-1.44, 7.37, 24.46], [-5.75, 3.13, 25.53], [-0.0, 0.0, 7.5], [-0.0, 3.11, 8.88], [-12.94, 6.22, 8.57], [-12.94, 8.18, 8.6], [1.44, 4.26, 8.59], [-11.5, 12.44, 9.94], [-0.0, 3.11, 10.68], [-11.5, 12.44, 11.81], [-12.94, 9.33, 11.92], [1.44, 5.0, 11.87], [-12.94, 7.44, 11.86], [-0.0, 3.11, 13.07], [0.0, 0.0, 13.77], [-0.0, 3.11, 14.98], [-12.94, 6.22, 14.98], [-12.94, 8.12, 14.98], [1.44, 4.32, 14.98], [0.0, 0.0, 16.19], [-0.0, 3.11, 16.88], [0.0, 0.0, 18.09], [1.44, 3.11, 18.09], [1.44, 5.01, 18.09], [-12.94, 7.43, 18.09], [-0.0, 3.11, 19.3], [0.0, 0.0, 19.99], [-0.0, 3.11, 21.25], [-12.94, 6.22, 21.14], [-12.94, 8.11, 21.2], [1.44, 4.33, 21.2], [-14.37, 6.22, 22.38], [-0.0, 3.11, 23.13], [-14.37, 6.22, 24.18], [1.44, 3.11, 24.48], [1.44, 5.07, 24.46], [-12.94, 7.37, 24.49], [0.0, 3.11, 25.57], [-0.0, 6.22, 7.5], [-2.88, 3.11, 8.88], [1.44, 6.22, 8.57], [-1.44, 1.96, 8.6], [-1.44, 4.26, 8.59], [0.0, 6.22, 9.94], [-2.88, 3.11, 10.68], [-0.0, 6.22, 11.81], [-1.44, 3.11, 11.92], [-1.44, 5.0, 11.87], [-1.44, 1.22, 11.86], [-2.88, 3.11, 13.07], [-0.0, 6.22, 13.77], [-2.88, 3.11, 14.98], [1.44, 6.22, 14.98], [-1.44, 1.9, 14.98], [-1.44, 4.32, 14.98], [-0.0, 6.22, 16.19], [-2.88, 3.11, 16.88], [-0.0, 6.22, 18.09], [-1.44, 3.11, 18.09], [-1.44, 5.01, 18.09], [-1.44, 1.21, 18.09], [-2.88, 3.11, 19.3], [-0.0, 6.22, 19.99], [-2.87, 3.11, 21.24], [1.44, 6.22, 21.14], [-1.44, 1.89, 21.21], [-1.44, 4.34, 21.2], [-0.0, 6.22, 22.39], [-2.87, 3.11, 23.12], [0.0, 6.22, 24.19], [-1.43, 3.11, 24.49], [-1.44, 5.07, 24.48], [-1.43, 1.15, 24.47], [-2.88, 3.1, 25.55], [-7.84, 8.38, 48.5], [-9.19, 5.2, 48.48], [-11.74, 7.76, 48.39], [-4.3, 8.33, 48.25], [-0.87, 2.42, 48.24], [-1.33, 6.35, 48.18], [1.76, 4.85, 47.32], [1.12, 2.73, 47.29], [-4.06, 3.67, 47.21], [-8.24, 6.68, 47.11], [-2.39, 8.02, 47.16], [-7.4, 10.04, 47.08], [-2.12, 2.88, 46.48], [-11.55, 6.82, 46.38], [-0.08, 5.71, 46.46], [-9.27, 10.91, 46.3], [-5.14, 7.76, 46.25], [-6.36, 5.9, 46.22], [-9.57, 7.18, 45.43], [-6.25, 9.43, 45.29], [-13.07, 7.99, 45.27], [-3.23, 7.47, 45.16], [-2.46, 1.16, 45.09], [-1.13, 4.3, 45.09], [-9.9, 9.25, 42.74], [-11.42, 6.12, 42.73], [-7.74, 5.99, 42.65], [2.07, 5.53, 42.48], [-4.76, 4.03, 42.46], [-1.43, 6.3, 42.3], [-4.65, 7.59, 41.56], [-5.86, 5.72, 41.51], [-1.72, 2.6, 41.41], [-10.92, 7.8, 41.37], [0.55, 6.68, 41.35], [-8.89, 10.63, 41.32], [-3.61, 3.46, 40.67], [-8.61, 5.46, 40.65], [-2.78, 6.83, 40.64], [-6.96, 9.82, 40.58], [-12.11, 10.76, 40.48], [-12.75, 8.64, 40.44], [-9.64, 7.18, 39.68], [-10.12, 11.08, 39.53], [-6.73, 5.18, 39.51], [0.77, 5.72, 39.35], [-4.69, 2.07, 39.28], [-3.22, 5.13, 39.25], [-7.7, 8.2, 37.0], [-9.1, 5.03, 36.97], [-11.67, 7.6, 36.9], [-4.19, 8.14, 36.72], [-0.79, 2.24, 36.71], [-1.27, 6.13, 36.55], [1.85, 4.68, 35.8], [-13.16, 8.77, 35.77], [-3.94, 3.48, 35.66], [-8.14, 6.5, 35.61], [-2.3, 7.85, 35.59], [-7.31, 9.86, 35.58], [-2.01, 2.69, 34.92], [-11.45, 6.63, 34.9], [0.02, 5.51, 34.88], [-9.2, 10.72, 34.84], [-5.06, 7.6, 34.73], [-6.27, 5.72, 34.69], [-9.48, 7.02, 33.93], [-6.17, 9.28, 33.78], [-12.97, 7.79, 33.77], [-3.18, 7.33, 33.6], [0.51, 7.2, 33.52], [-1.0, 4.07, 33.5], [-9.83, 9.05, 31.04], [-11.36, 5.98, 31.05], [-7.81, 5.84, 31.04], [2.11, 5.3, 30.9], [-4.72, 3.95, 31.03], [-1.35, 6.14, 30.92], [-4.65, 7.47, 30.18], [-5.85, 5.6, 30.03], [-1.67, 2.45, 30.02], [-10.89, 7.65, 29.65], [0.59, 6.54, 29.88], [-8.85, 10.49, 29.66], [-3.55, 3.33, 29.25], [-8.57, 5.32, 29.0], [-2.74, 6.71, 29.31], [-6.93, 9.7, 28.88], [-12.12, 10.62, 28.84], [-12.73, 8.49, 28.78], [-9.61, 7.0, 27.96], [-10.13, 10.96, 27.92], [-6.61, 5.03, 28.01], [0.7, 5.63, 27.84], [-1.78, 8.14, 27.93], [-3.11, 5.04, 27.88]], "relaxed_positions_A": [[-11.5, 6.22, 7.5], [-11.5, 9.33, 8.88], [-10.07, 6.22, 8.57], [-10.06, 8.18, 8.6], [-10.07, 10.48, 8.59], [-11.5, 6.22, 9.94], [-11.5, 9.33, 10.68], [-11.5, 6.22, 11.81], [-10.06, 9.33, 11.92], [-10.06, 11.22, 11.87], [-10.06, 7.44, 11.86], [-11.5, 9.33, 13.07], [-11.5, 6.22, 13.77], [-11.5, 9.33, 14.98], [-10.06, 6.22, 14.98], [-10.06, 8.12, 14.98], [-10.06, 10.54, 14.98], [-11.5, 6.22, 16.19], [-11.5, 9.33, 16.88], [-11.5, 6.22, 18.09], [-10.06, 9.33, 18.09], [-10.06, 11.23, 18.09], [-10.06, 7.43, 18.09], [-11.5, 9.33, 19.3], [-11.5, 6.22, 19.99], [-11.5, 9.33, 21.26], [-10.06, 6.22, 21.15], [-10.06, 8.11, 21.19], [-10.06, 10.56, 21.2], [-11.5, 6.22, 22.38], [-11.51, 9.33, 23.12], [-11.5, 6.22, 24.19], [-10.07, 9.33, 24.49], [-10.07, 11.28, 24.44], [-10.07, 7.38, 24.44], [-11.51, 9.34, 25.57], [-8.63, 6.22, 7.5], [-8.63, 9.33, 8.88], [-7.19, 6.22, 8.57], [-7.19, 8.18, 8.6], [-7.19, 10.48, 8.59], [-8.63, 6.22, 9.94], [-8.63, 9.33, 10.68], [-8.63, 6.22, 11.81], [-7.19, 9.33, 11.92], [-10.06, 5.0, 11.87], [-7.19, 7.44, 11.86], [-8.63, 9.33, 13.07], [-8.63, 6.22, 13.77], [-8.63, 9.33, 14.98], [-7.19, 6.22, 14.98], [-7.19, 8.12, 14.98], [-7.19, 10.54, 14.98], [-8.63, 6.22, 16.19], [-8.63, 9.33, 16.88], [-8.63, 6.22, 18.09], [-7.19, 9.33, 18.09], [-10.06, 5.01, 18.09], [-7.19, 7.43, 18.09], [-8.63, 9.33, 19.3], [-8.63, 6.22, 19.99], [-8.63, 9.33, 21.26], [-7.19, 6.22, 21.15], [-7.19, 8.11, 21.19], [-7.19, 10.56, 21.2], [-8.63, 6.23, 22.38], [-8.63, 9.34, 23.13], [-8.63, 6.23, 24.18], [-7.19, 9.33, 24.51], [-10.07, 5.08, 24.46], [-7.19, 7.38, 24.46], [-8.63, 9.33, 25.56], [-5.75, 6.22, 7.5], [-5.75, 9.33, 8.88], [-4.32, 6.22, 8.57], [-4.31, 8.18, 8.6], [-7.19, 4.26, 8.59], [-5.75, 6.22, 9.94], [-5.75, 9.33, 10.68], [-5.75, 6.22, 11.81], [-4.31, 9.33, 11.92], [-7.19, 5.0, 11.87], [-4.31, 7.44, 11.86], [-5.75, 9.33, 13.07], [-5.75, 6.22, 13.77], [-5.75, 9.33, 14.98], [-4.31, 6.22, 14.98], [-4.31, 8.12, 14.98], [-7.19, 4.32, 14.98], [-5.75, 6.22, 16.19], [-5.75, 9.33, 16.88], [-5.75, 6.22, 18.09], [-4.31, 9.33, 18.09], [-7.19, 5.01, 18.09], [-4.31, 7.43, 18.09], [-5.75, 9.33, 19.3], [-5.75, 6.22, 19.99], [-5.75, 9.33, 21.25], [-4.31, 6.22, 21.15], [-4.32, 8.11, 21.19], [-7.19, 4.33, 21.19], [-5.75, 6.23, 22.39], [-5.75, 9.32, 23.12], [-5.75, 6.22, 24.19], [-7.2, 3.11, 24.47], [-7.2, 5.07, 24.43], [-4.32, 7.37, 24.47], [-5.75, 9.35, 25.57], [-2.88, 6.22, 7.5], [-5.75, 3.11, 8.88], [-1.44, 6.22, 8.57], [-4.31, 1.96, 8.6], [-4.31, 4.26, 8.59], [-2.87, 6.22, 9.94], [-5.75, 3.11, 10.68], [-2.88, 6.22, 11.81], [-4.31, 3.11, 11.92], [-4.31, 5.0, 11.87], [-1.44, 7.44, 11.86], [-5.75, 3.11, 13.07], [-2.88, 6.22, 13.77], [-5.75, 3.11, 14.98], [-1.44, 6.22, 14.98], [-4.31, 1.9, 14.98], [-4.31, 4.32, 14.98], [-2.88, 6.22, 16.19], [-5.75, 3.11, 16.88], [-2.88, 6.22, 18.09], [-4.31, 3.11, 18.09], [-4.31, 5.01, 18.09], [-1.44, 7.43, 18.09], [-5.75, 3.11, 19.3], [-2.88, 6.22, 19.99], [-5.75, 3.11, 21.24], [-1.44, 6.22, 21.15], [-4.31, 1.89, 21.19], [-4.31, 4.33, 21.19], [-2.88, 6.22, 22.39], [-5.75, 3.1, 23.1], [-2.88, 6.22, 24.18], [-4.31, 3.1, 24.46], [-4.31, 5.06, 24.43], [-1.44, 7.37, 24.44], [-5.75, 3.13, 25.52], [-0.0, 0.0, 7.5], [-0.0, 3.11, 8.88], [-12.94, 6.22, 8.57], [-12.94, 8.18, 8.6], [1.44, 4.26, 8.59], [-11.5, 12.44, 9.94], [-0.0, 3.11, 10.68], [-11.5, 12.44, 11.81], [-12.94, 9.33, 11.92], [1.44, 5.0, 11.87], [-12.94, 7.44, 11.86], [0.0, 3.11, 13.07], [0.0, 0.0, 13.77], [0.0, 3.11, 14.98], [-12.94, 6.22, 14.98], [-12.94, 8.12, 14.98], [1.44, 4.32, 14.98], [0.0, 0.0, 16.19], [0.0, 3.11, 16.88], [0.0, 0.0, 18.09], [1.44, 3.11, 18.09], [1.44, 5.01, 18.09], [-12.94, 7.43, 18.09], [0.0, 3.11, 19.3], [0.0, 0.0, 19.99], [0.0, 3.11, 21.26], [-12.94, 6.22, 21.15], [-12.94, 8.11, 21.2], [1.44, 4.33, 21.2], [-14.38, 6.22, 22.38], [0.0, 3.11, 23.13], [-14.38, 6.22, 24.18], [1.44, 3.11, 24.5], [1.44, 5.06, 24.44], [-12.94, 7.37, 24.46], [0.01, 3.11, 25.58], [-0.0, 6.22, 7.5], [-2.88, 3.11, 8.88], [1.44, 6.22, 8.57], [-1.44, 1.96, 8.6], [-1.44, 4.26, 8.59], [0.0, 6.22, 9.94], [-2.88, 3.11, 10.68], [-0.0, 6.22, 11.81], [-1.44, 3.11, 11.92], [-1.44, 5.0, 11.87], [-1.44, 1.22, 11.86], [-2.88, 3.11, 13.07], [0.0, 6.22, 13.77], [-2.88, 3.11, 14.98], [1.44, 6.22, 14.98], [-1.44, 1.9, 14.98], [-1.44, 4.32, 14.98], [0.0, 6.22, 16.19], [-2.88, 3.11, 16.88], [0.0, 6.22, 18.09], [-1.44, 3.11, 18.09], [-1.44, 5.01, 18.09], [-1.44, 1.21, 18.09], [-2.88, 3.11, 19.3], [0.0, 6.22, 19.99], [-2.88, 3.11, 21.25], [1.43, 6.22, 21.15], [-1.44, 1.89, 21.19], [-1.44, 4.33, 21.19], [0.0, 6.22, 22.39], [-2.87, 3.11, 23.12], [-0.0, 6.22, 24.19], [-1.43, 3.1, 24.5], [-1.44, 5.06, 24.45], [-1.44, 1.15, 24.45], [-2.89, 3.09, 25.55], [-7.76, 8.36, 48.43], [-9.12, 5.18, 48.4], [-11.67, 7.74, 48.32], [-4.22, 8.31, 48.17], [-0.79, 2.4, 48.17], [-1.26, 6.33, 48.1], [1.84, 4.83, 47.24], [1.2, 2.71, 47.21], [-3.98, 3.65, 47.14], [-8.17, 6.66, 47.04], [-2.32, 8.0, 47.08], [-7.32, 10.02, 47.01], [-2.05, 2.86, 46.41], [-11.48, 6.8, 46.3], [-0.01, 5.69, 46.39], [-9.2, 10.89, 46.23], [-5.06, 7.74, 46.18], [-6.29, 5.88, 46.14], [-9.5, 7.17, 45.35], [-6.18, 9.41, 45.22], [-13.0, 7.97, 45.2], [-3.16, 7.45, 45.08], [-2.39, 1.14, 45.01], [-1.06, 4.28, 45.01], [-9.83, 9.23, 42.67], [-11.34, 6.1, 42.65], [-7.67, 5.97, 42.57], [2.14, 5.51, 42.4], [-4.69, 4.01, 42.39], [-1.36, 6.29, 42.23], [-4.57, 7.57, 41.48], [-5.79, 5.7, 41.43], [-1.64, 2.58, 41.34], [-10.84, 7.78, 41.29], [0.62, 6.66, 41.27], [-8.82, 10.61, 41.24], [-3.53, 3.44, 40.59], [-8.54, 5.44, 40.58], [-2.7, 6.81, 40.56], [-6.89, 9.8, 40.51], [-12.04, 10.74, 40.4], [-12.67, 8.62, 40.37], [-9.57, 7.16, 39.61], [-10.04, 11.07, 39.45], [-6.65, 5.16, 39.44], [0.84, 5.7, 39.27], [-4.62, 2.06, 39.2], [-3.15, 5.11, 39.17], [-7.62, 8.18, 36.93], [-9.03, 5.01, 36.9], [-11.59, 7.58, 36.83], [-4.12, 8.12, 36.65], [-0.71, 2.22, 36.64], [-1.2, 6.11, 36.48], [1.92, 4.66, 35.72], [-13.09, 8.75, 35.7], [-3.87, 3.46, 35.59], [-8.07, 6.48, 35.53], [-2.23, 7.83, 35.52], [-7.24, 9.84, 35.5], [-1.94, 2.67, 34.85], [-11.38, 6.62, 34.83], [0.09, 5.49, 34.8], [-9.13, 10.71, 34.76], [-4.99, 7.58, 34.66], [-6.2, 5.7, 34.61], [-9.41, 7.0, 33.86], [-6.09, 9.26, 33.7], [-12.9, 7.77, 33.7], [-3.11, 7.31, 33.52], [0.59, 7.18, 33.44], [-0.92, 4.05, 33.42], [-9.83, 9.07, 30.99], [-11.33, 5.98, 31.0], [-7.81, 5.83, 30.98], [2.11, 5.3, 30.81], [-4.72, 3.94, 30.95], [-1.33, 6.11, 30.85], [-4.64, 7.47, 30.14], [-5.85, 5.6, 29.98], [-1.68, 2.45, 29.92], [-10.86, 7.65, 29.59], [0.58, 6.55, 29.8], [-8.84, 10.5, 29.6], [-3.56, 3.33, 29.16], [-8.56, 5.3, 28.94], [-2.74, 6.7, 29.27], [-6.94, 9.69, 28.8], [-12.12, 10.62, 28.78], [-12.72, 8.48, 28.72], [-9.58, 6.99, 27.9], [-10.12, 11.0, 27.86], [-6.59, 5.03, 27.94], [0.71, 5.63, 27.75], [-1.76, 8.09, 27.86], [-3.14, 5.07, 27.8]], "largest_force_eV_per_A": 0.18}, "run_times": ["structure search with the learned potential PET-MAD and D3 (312 atoms): 1,204 s on 16 vCPUs (AMD EPYC).", "r²SCAN+rVV10 potentials and edges of a bulk crystal in our DFT code, 2 runs (6 to 48 atoms): 4 to 17 s each on 16 vCPUs (AMD EPYC).", "HSE06 band edges of a bulk crystal in our DFT code (6 atoms): 5 s on 16 vCPUs (AMD EPYC).", "HSE06 band edges of a bulk crystal in our DFT code (48 atoms): 70 s on 60 vCPUs (Intel Xeon).", "r²SCAN+rVV10 relaxation of a slab in our DFT code, 3 runs (96 to 312 atoms): 159 to 3,761 s each on 16 vCPUs (Intel Xeon).", "r²SCAN+rVV10 single point of a slab in our DFT code (312 atoms): 328 s on 60 vCPUs (Intel Xeon).", "r²SCAN+rVV10 single point of a slab in our DFT code, 2 runs (96 to 216 atoms): 115 to 218 s each on 16 vCPUs (Intel Xeon)."]}